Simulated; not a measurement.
{"material": "Ima2 Sr₂In₂O₅(100) on F-43m AlAs(110)", "family": "junctions of semiconductors and insulators", "design": {"substrate": "AlAs", "film": "Sr2In2O5", "fit": 1}, "method": "One abrupt interface between two stoichiometric slabs in vacuum, at 0 K, with the film strained to the substrate. Indices are on the axes of each space group's standard setting. Each crystal was relaxed beforehand in r²SCAN+rVV10 in VASP. The learned potential PET-MAD ranked its faces and endings, and with D3 chose the arrangement, and but for magnetic metals and some other magnets set the film's thinning and inner displacements and each slab's far face, which DFT holds as they are. r²SCAN+rVV10 in our DFT code (PAW, 480 eV, dipole correction) relaxed up to 6 Å on each side of the interface, and the same atoms of each slab alone, for up to three pairs of endings. The values are those of the pair with the highest work of separation less the cost of its two cuts, which is the potential's less what the bare slabs gain in DFT. That pair's bare film is then compared, by its shape, with a table, made once beforehand, of the substrates that this library's calculations relaxed for the same cut of its face. Here the most like of them lies clearly above the lowest in a cell that tiles this one, of those with no more paired anions. So the film is also started from that lowest slab, strained to fit, and relaxed and run in the same way as the search's. It ends 0.49 J/m² lower, so the work of separation, the film's bare levels and the dipole are that film's. The field that carries the film's band edges to the interface in the joined cell is still fitted with the search's own film. Band edges are those of the unstrained bulk crystals in HSE06, plus any spin–orbit shift, lined up by the atoms' potentials in each slab's middle, and followed to the interface along any field there. The spin–orbit shifts of AlAs and Sr₂In₂O₅ are from r²SCAN in VASP. For Sr₂In₂O₅, VASP's first run ended with a residual of over 0.02 in its density, so the shifts are a second's, which left the kinetic energy's density unmixed.", "check_against_measurements": {"summary": "The valence offsets were compared with published measurements on 103 pairs, whatever face was measured, and the conduction offsets on 40, many of them derived from measured gaps. They were 0.91 and 0.93 eV off (root mean square). Half of the valence offsets were within 0.38 eV, but 19 missed by over 1 eV, and the worst by 3.9 eV. Sorted afterwards, those with a face that is said to be made neutral by a partly filled plane, or with a warning of a field, did no better than predicting no change, and those with a gap of over 6 eV were about 1.2 eV off. The work and the dipole are unchecked. About a fifth of the library was added after this comparison: most of its magnets, ordered alloys and semimetals, every crystal of over 24 atoms, and those with Pr, Nd or a noble gas.", "properties": {"valence offset": {"bar": "missed, with a mean error in a change of 0.92 eV, against a bar of 0.35 and 1.76 for predicting no change", "least_change_taken_as_resolved": "0.95 eV"}, "conduction offset": {"bar": "missed, with a mean error in a change of 0.70 eV, against a bar of 0.35 and 1.42 for predicting no change", "least_change_taken_as_resolved": "0.95 eV"}}}, "known_limit": "Our DFT code often warns that a k-mesh, which is shifted off Γ, lacks the crystal's symmetry. For 107 bulk crystals with that warning, the HSE06 gaps were within 0.1 eV of VASP's. Its effect on the slabs is untested.", "warnings": ["Nothing tests how far the two crystals would react in time, or whether this interface could be grown. Other faces, endings or oxygen contents can give very different values."], "caution": "Some of these results are doubtful; see the notes after them.", "substrate": {"formula": "AlAs", "space_group": "F-43m", "lattice_lengths_A": [5.667, 5.667, 5.667], "face": "(110)", "cells_in_the_ending": 1, "outer_planes_before_relaxing": "AlAs, AlAs at 2.0 Å", "on_the_relaxed_bare_face": "each element's outermost atom lies at a depth of 0.0 Å for As and 0.7 Å for Al", "hse06_gap_eV": 1.98, "r2scan_rvv10_gap_without_spin_orbit_coupling_eV": 1.76, "spin_orbit_coupling_included": true, "bare_ionisation_energy_eV": 5.74, "bare_electron_affinity_eV": 3.76}, "film": {"formula": "Sr2In2O5", "space_group": "Ima2", "lattice_lengths_A": [15.853, 6.059, 5.819], "face": "(100)", "cells_in_the_ending": 1, "outer_planes_before_relaxing": "InO, O₂ at 1.8 Å, Sr₂ at 2.3 Å (the cut goes through a plane of In₂O₂, and leaves it partly filled, with InO)", "on_the_relaxed_bare_face": "each element's outermost atom lies at a depth of 0.0 Å for Sr, 0.4 Å for O and 1.5 Å for In", "note": "The lattice lengths are the unstrained crystal's, and the bare levels the strained film's.", "hse06_gap_eV": 2.3, "r2scan_rvv10_gap_without_spin_orbit_coupling_eV": 1.4, "spin_orbit_coupling_included": true, "bare_ionisation_energy_eV": 4.27, "bare_electron_affinity_eV": 1.97}, "fit": "2 cells of Sr₂In₂O₅(100) on 3 of AlAs(110), with [001] along [001], in 68.1 Å² and 162 atoms; the film is strained by −0.8% and −2.6% in the plane and +1.8% along its normal", "values": {"valence_offset_eV": -1.39, "conduction_offset_eV": -1.07, "work_of_separation_J_per_m2": 1.98, "shortest_distance_across_A": 1.67, "interface_dipole_eV": -2.86, "alignment": "staggered (type II), with the lower conduction edge in Sr₂In₂O₅ and the higher valence edge in AlAs"}, "standard_errors": {"valence_offset_eV": 0.12, "conduction_offset_eV": 0.12, "interface_dipole_eV": 0.12}, "definitions": {"valence_offset_eV": "The film's valence edge less the substrate's.", "conduction_offset_eV": "The film's conduction edge less the substrate's.", "work_of_separation_J_per_m2": "The energy to part the interface into two relaxed slabs, with the film still strained.", "shortest_distance_across_A": "The shortest distance between an atom of the substrate and one of the film.", "interface_dipole_eV": "How far joining raises the film's levels against the substrate's, from where a common vacuum level puts them.", "standard_errors": "Rough allowances for tied endings, a field in a slab, charge in r²SCAN's bands or a semimetal's gap on the k-mesh. They aren't statistical, and leave out the method's own error."}, "search": ["the learned potential PET-MAD, with D3's dispersion, relaxed 32 placings, and has a work of separation of 2.61 J/m² for this one, against its own bare slabs", "AlAs ends, before relaxing and in one cell of its face, in AlAs, AlAs at 2.0 Å", "Sr₂In₂O₅ ends, before relaxing and in one cell of its face, in InO, O₂ at 1.8 Å, Sr₂ at 2.3 Å (the cut goes through a plane of In₂O₂, and leaves it partly filled, with InO)"], "other_endings": [], "bonding": "shortest distance across 1.67 Å (O–Al, the film's atom first); contacts within 1.17 times their covalent radii and 0.7 Å of both atoms' shortest: O–Al 7.3 per nm² at 1.67–1.83 Å, In–As 4.4 per nm² at 2.54–2.71 Å", "structure": {"cell_A": [[0.0, 5.667, 0.0], [-12.022, 0.0, 0.0], [0.0, 0.0, 56.0]], "symbols": "Al As Al As Al As Al As Al As Al As Al As Al As Al As Al As Al As Al As Al As Al As Al As Al As Al As Al As Al As Al As Al As Al As Al As Al As Al As Al As Al As In O O O Sr Sr O O In In O O Sr Sr O O In In O O O O Sr Sr O O In In O O Sr Sr O O In In O O O O Sr Sr O O In In O O Sr Sr O O In O In O O O Sr Sr O O In In O O Sr Sr O O In In O O O O Sr Sr O O In In O O Sr Sr O O In In O O O O Sr Sr O O In In O O Sr Sr O O In O", "substrate_atoms": 54, "positions_from_the_learned_potential_A": [[-8.02, 5.24, 7.81], [-6.01, 4.08, 7.13], [-6.01, 2.85, 9.25], [-8.02, 1.43, 9.36], [-8.01, 5.65, 11.37], [-6.01, 4.22, 11.33], [-6.01, 2.83, 13.35], [-8.01, 1.42, 13.35], [-8.01, 0.0, 15.35], [-6.01, 4.25, 15.35], [-6.01, 2.83, 17.36], [-8.01, 1.42, 17.36], [-7.96, 0.03, 19.46], [-6.0, 4.26, 19.34], [-5.94, 2.87, 21.36], [-7.95, 1.34, 21.58], [-9.93, 5.51, 24.61], [-6.17, 4.39, 23.37], [-4.01, 5.24, 7.81], [-2.01, 4.08, 7.13], [-2.0, 2.85, 9.25], [-4.01, 1.43, 9.36], [-4.01, 5.65, 11.37], [-2.0, 4.22, 11.33], [-2.0, 2.83, 13.35], [-4.01, 1.42, 13.35], [-4.01, 0.0, 15.35], [-2.0, 4.25, 15.35], [-2.0, 2.83, 17.36], [-4.01, 1.42, 17.36], [-4.05, 0.08, 19.42], [-2.06, 4.27, 19.3], [-2.22, 2.77, 21.2], [-4.06, 1.28, 21.53], [-4.15, 5.22, 24.58], [-2.2, 4.28, 23.18], [-0.0, 5.24, 7.81], [-10.02, 4.08, 7.13], [-10.02, 2.85, 9.25], [-0.0, 1.43, 9.36], [-12.02, 5.65, 11.37], [-10.02, 4.22, 11.33], [-10.02, 2.83, 13.35], [0.0, 1.42, 13.35], [0.0, 0.0, 15.35], [-10.02, 4.25, 15.35], [-10.02, 2.83, 17.36], [-12.02, 1.42, 17.36], [-0.03, 5.6, 19.29], [-9.99, 4.28, 19.35], [-9.92, 2.65, 21.16], [-0.05, 1.43, 21.22], [-0.05, 5.36, 22.91], [-10.3, 3.57, 23.4], [-1.21, 2.37, 48.57], [-3.09, 2.33, 48.87], [-6.31, 2.29, 46.82], [-4.27, 4.99, 46.64], [-6.58, 5.22, 46.16], [-3.87, 2.48, 46.48], [-2.27, 0.98, 44.8], [-2.24, 3.8, 44.77], [-6.8, 2.38, 44.45], [-3.8, 5.21, 44.61], [-5.3, 0.97, 44.25], [-5.36, 3.83, 44.16], [-0.96, 5.28, 42.8], [-3.69, 2.43, 42.8], [-1.28, 2.18, 42.3], [-3.38, 5.02, 42.3], [-4.19, 5.44, 40.5], [-6.48, 2.61, 40.5], [-4.51, 1.86, 40.5], [-6.16, 4.7, 40.5], [-3.38, 5.02, 38.68], [-1.28, 2.18, 38.69], [-3.69, 2.43, 38.19], [-0.96, 5.27, 38.19], [-5.35, 3.81, 36.72], [-5.3, 0.98, 36.72], [-3.83, 5.21, 36.46], [-6.83, 2.38, 36.46], [-2.29, 3.82, 36.2], [-2.35, 0.98, 36.19], [-3.97, 2.44, 34.73], [-6.7, 5.26, 34.73], [-4.29, 5.01, 34.23], [-6.38, 2.18, 34.23], [-1.18, 2.61, 32.42], [-3.48, 5.45, 32.43], [-1.51, 4.7, 32.42], [-3.15, 1.87, 32.43], [-6.39, 2.19, 30.61], [-4.28, 5.01, 30.62], [-6.69, 5.25, 30.13], [-3.98, 2.41, 30.12], [-2.34, 0.95, 28.54], [-2.28, 3.81, 28.72], [-6.85, 2.34, 28.4], [-3.83, 5.16, 28.4], [-5.34, 0.9, 28.18], [-5.35, 3.75, 28.15], [-1.0, 5.31, 26.66], [-3.72, 2.35, 26.66], [-1.22, 2.21, 26.22], [-3.44, 4.82, 26.13], [-6.55, 2.09, 24.31], [-4.83, 1.11, 24.9], [-7.22, 2.37, 48.57], [-9.1, 2.33, 48.87], [-0.3, 2.29, 46.82], [-10.28, 4.99, 46.64], [-0.57, 5.22, 46.16], [-9.88, 2.48, 46.48], [-8.29, 0.98, 44.8], [-8.25, 3.8, 44.77], [-0.79, 2.38, 44.45], [-9.81, 5.21, 44.61], [-11.32, 0.97, 44.25], [-11.37, 3.83, 44.16], [-6.98, 5.28, 42.8], [-9.7, 2.43, 42.8], [-7.29, 2.18, 42.3], [-9.39, 5.02, 42.3], [-10.2, 5.44, 40.5], [-0.47, 2.61, 40.5], [-10.52, 1.86, 40.5], [-0.15, 4.7, 40.5], [-9.39, 5.02, 38.68], [-7.29, 2.18, 38.69], [-9.7, 2.43, 38.19], [-6.97, 5.27, 38.19], [-11.36, 3.81, 36.72], [-11.31, 0.98, 36.72], [-9.84, 5.21, 36.46], [-0.82, 2.38, 36.46], [-8.3, 3.82, 36.2], [-8.36, 0.98, 36.19], [-9.98, 2.44, 34.73], [-0.69, 5.26, 34.73], [-10.3, 5.01, 34.23], [-0.37, 2.18, 34.23], [-7.19, 2.61, 32.42], [-9.49, 5.45, 32.43], [-7.52, 4.7, 32.42], [-9.17, 1.87, 32.43], [-0.37, 2.19, 30.61], [-10.3, 5.01, 30.62], [-0.7, 5.29, 30.14], [-9.98, 2.45, 30.16], [-8.39, 1.0, 28.8], [-8.33, 3.81, 28.5], [-0.81, 2.41, 28.4], [-9.84, 5.25, 28.45], [-11.3, 1.02, 28.18], [-11.36, 3.87, 28.02], [-6.85, 5.21, 26.63], [-9.69, 2.42, 26.73], [-7.34, 2.15, 26.21], [-9.3, 5.53, 26.16], [-0.61, 2.54, 24.32], [-11.55, 0.56, 24.45]], "relaxed_positions_A": [[-8.02, 5.24, 7.81], [-6.01, 4.08, 7.13], [-6.01, 2.85, 9.25], [-8.02, 1.43, 9.36], [-8.01, 5.65, 11.37], [-6.01, 4.22, 11.33], [-6.01, 2.83, 13.35], [-8.01, 1.42, 13.35], [-8.01, 0.0, 15.35], [-6.01, 4.25, 15.35], [-6.01, 2.83, 17.36], [-8.01, 1.42, 17.36], [-7.96, 0.04, 19.45], [-6.0, 4.26, 19.34], [-5.95, 2.89, 21.37], [-7.94, 1.35, 21.57], [-9.97, 5.48, 24.67], [-6.17, 4.4, 23.39], [-4.01, 5.24, 7.81], [-2.01, 4.08, 7.13], [-2.0, 2.85, 9.25], [-4.01, 1.43, 9.36], [-4.01, 5.65, 11.37], [-2.0, 4.22, 11.33], [-2.0, 2.83, 13.35], [-4.01, 1.42, 13.35], [-4.01, 0.0, 15.35], [-2.0, 4.25, 15.35], [-2.0, 2.83, 17.36], [-4.01, 1.42, 17.36], [-4.05, 0.08, 19.42], [-2.06, 4.27, 19.31], [-2.21, 2.76, 21.21], [-4.06, 1.28, 21.54], [-4.12, 5.22, 24.58], [-2.2, 4.29, 23.18], [-0.0, 5.24, 7.81], [-10.02, 4.08, 7.13], [-10.02, 2.85, 9.25], [-0.0, 1.43, 9.36], [-12.02, 5.65, 11.37], [-10.02, 4.22, 11.33], [-10.02, 2.83, 13.35], [0.0, 1.42, 13.35], [0.0, 0.0, 15.35], [-10.02, 4.25, 15.35], [-10.02, 2.83, 17.36], [-12.02, 1.42, 17.36], [-0.04, 5.6, 19.29], [-9.99, 4.28, 19.36], [-9.91, 2.65, 21.17], [-0.05, 1.43, 21.23], [-0.05, 5.37, 22.93], [-10.3, 3.58, 23.41], [-1.2, 2.37, 48.58], [-3.09, 2.33, 48.88], [-6.31, 2.28, 46.83], [-4.26, 4.99, 46.65], [-6.58, 5.22, 46.17], [-3.87, 2.48, 46.49], [-2.27, 0.97, 44.81], [-2.23, 3.8, 44.78], [-6.79, 2.38, 44.46], [-3.79, 5.2, 44.62], [-5.3, 0.96, 44.26], [-5.36, 3.82, 44.17], [-0.96, 5.27, 42.81], [-3.69, 2.42, 42.81], [-1.28, 2.17, 42.31], [-3.37, 5.01, 42.31], [-4.19, 5.44, 40.51], [-6.48, 2.61, 40.51], [-4.51, 1.86, 40.51], [-6.16, 4.7, 40.51], [-3.38, 5.02, 38.69], [-1.28, 2.17, 38.7], [-3.69, 2.42, 38.2], [-0.96, 5.27, 38.2], [-5.35, 3.81, 36.73], [-5.3, 0.98, 36.73], [-3.82, 5.21, 36.47], [-6.83, 2.37, 36.47], [-2.29, 3.81, 36.21], [-2.34, 0.98, 36.2], [-3.97, 2.44, 34.74], [-6.7, 5.26, 34.74], [-4.28, 5.01, 34.24], [-6.38, 2.18, 34.24], [-1.18, 2.6, 32.43], [-3.47, 5.44, 32.43], [-1.5, 4.69, 32.43], [-3.15, 1.87, 32.43], [-6.38, 2.18, 30.62], [-4.28, 5.01, 30.63], [-6.69, 5.24, 30.14], [-3.97, 2.4, 30.13], [-2.35, 0.96, 28.56], [-2.27, 3.83, 28.75], [-6.84, 2.33, 28.4], [-3.82, 5.16, 28.41], [-5.33, 0.9, 28.2], [-5.34, 3.74, 28.16], [-1.0, 5.32, 26.68], [-3.72, 2.35, 26.66], [-1.23, 2.22, 26.24], [-3.44, 4.82, 26.15], [-6.54, 2.06, 24.3], [-4.81, 1.11, 24.9], [-7.21, 2.37, 48.58], [-9.1, 2.33, 48.88], [-0.3, 2.28, 46.83], [-10.27, 4.99, 46.65], [-0.57, 5.22, 46.17], [-9.88, 2.48, 46.49], [-8.28, 0.97, 44.81], [-8.25, 3.8, 44.78], [-0.78, 2.38, 44.46], [-9.8, 5.2, 44.62], [-11.31, 0.96, 44.26], [-11.37, 3.82, 44.17], [-6.97, 5.27, 42.81], [-9.7, 2.42, 42.81], [-7.29, 2.17, 42.31], [-9.39, 5.01, 42.31], [-10.2, 5.44, 40.51], [-0.47, 2.61, 40.51], [-10.52, 1.86, 40.51], [-0.15, 4.7, 40.51], [-9.39, 5.02, 38.69], [-7.29, 2.17, 38.7], [-9.7, 2.42, 38.2], [-6.97, 5.27, 38.2], [-11.36, 3.81, 36.73], [-11.31, 0.98, 36.73], [-9.83, 5.21, 36.47], [-0.82, 2.37, 36.47], [-8.3, 3.81, 36.21], [-8.36, 0.98, 36.2], [-9.98, 2.44, 34.74], [-0.68, 5.26, 34.74], [-10.29, 5.01, 34.24], [-0.37, 2.18, 34.24], [-7.19, 2.6, 32.43], [-9.49, 5.44, 32.43], [-7.51, 4.69, 32.43], [-9.16, 1.87, 32.43], [-0.37, 2.18, 30.62], [-10.29, 5.01, 30.63], [-0.7, 5.3, 30.15], [-9.98, 2.45, 30.18], [-8.39, 1.01, 28.84], [-8.32, 3.82, 28.49], [-0.81, 2.41, 28.41], [-9.83, 5.25, 28.46], [-11.3, 1.02, 28.19], [-11.35, 3.88, 28.01], [-6.84, 5.21, 26.63], [-9.69, 2.41, 26.75], [-7.33, 2.11, 26.22], [-9.3, 5.53, 26.2], [-0.61, 2.55, 24.34], [-11.57, 0.56, 24.47]], "largest_force_eV_per_A": 0.03}, "notes_on_the_results": {"warnings": ["The slab of Sr₂In₂O₅ carries a field, by which its levels are put 0.77 eV lower at the interface than in its middle. The values are less sure for that.", "Alone, the slab of Sr₂In₂O₅ has states deep in its gap, as a face that isn't fully reconstructed does. Its bare levels, the dipole and the work may therefore be far from a real surface's, and so may the line-up where the crystals hardly bond.", "The joined cell has next to no gap in r²SCAN, so the offsets depend on how the states there are filled.", "The joined cell has rearranged, moving an atom of Al in AlAs by 2.4 Å and an atom of O in Sr₂In₂O₅ by 1.7 Å, and another search could end elsewhere.", "The crystals have begun to react or mix, and the values include that. These atoms have lost at least half of their shortest bonds to their own crystal, and are bonded to the other: 1 Al of AlAs (from As to O).", "Alone, the slab of Sr₂In₂O₅ has rearranged, moving an atom of In by 3.4 Å. Its bare levels are that slab's, and the work is measured against it.", "The joined cell is the search's own, and wasn't started again from the lower bare film, so it may not be the lowest. A lower one would have a higher work, and could have another line-up and dipole.", "The comparison with measurements had each search's own bare slabs and joined cell, so it doesn't test a work that is found this way."]}, "run_times": ["structure search with the learned potential PET-MAD and D3 (162 atoms): 385 s on 16 vCPUs (Intel Xeon).", "r²SCAN+rVV10 potentials and edges of a bulk crystal in our DFT code, 2 runs (2 to 18 atoms): 4 to 13 s each on 16 vCPUs (AMD EPYC).", "HSE06 band edges of a bulk crystal in our DFT code (2 atoms): 6 s on 16 vCPUs (AMD EPYC).", "HSE06 band edges of a bulk crystal in our DFT code (18 atoms): 15 s on 60 vCPUs (AMD EPYC).", "r²SCAN+rVV10 relaxation of a slab in our DFT code, 3 runs (54 to 162 atoms): 55 to 390 s each on 16 vCPUs (AMD EPYC).", "r²SCAN+rVV10 single point of a slab in our DFT code, 3 runs (54 to 162 atoms): 24 to 455 s each on 16 vCPUs (AMD EPYC, Intel Xeon).", "r²SCAN+rVV10 relaxation of the film that starts from the table's slab in our DFT code (108 atoms): 220 s on 16 vCPUs (Intel Xeon).", "r²SCAN+rVV10 single point of the film that starts from the table's slab in our DFT code (108 atoms): 164 s on 16 vCPUs (Intel Xeon).", "HSE06 band edges of AlAs, at listed points and over the zone, in our DFT code (2 atoms): 8 s on 16 vCPUs (AMD EPYC).", "HSE06 band edges of Sr₂In₂O₅, at listed points and over the zone, in our DFT code (18 atoms): 29 s on 16 vCPUs (Intel Xeon)."]}